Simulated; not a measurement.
{"material": "I-42d CdSnP₂(110) on I-42d ZnGeAs₂(110)", "family": "junctions of semiconductors and insulators", "design": {"substrate": "ZnGeAs2", "film": "CdSnP2", "fit": 1}, "method": "One abrupt interface between two stoichiometric slabs in vacuum, at 0 K, with the film strained to the substrate. Indices are on the axes of each space group's standard setting. Each crystal was relaxed beforehand in r²SCAN+rVV10 in VASP. The learned potential PET-MAD ranked its faces and endings, and with D3 chose the arrangement, and but for magnetic metals and some other magnets set the film's thinning and inner displacements and each slab's far face, which DFT holds as they are. r²SCAN+rVV10 in our DFT code (PAW, 480 eV, dipole correction) relaxed up to 6 Å on each side of the interface, and the same atoms of each slab alone, for up to three pairs of endings. The values are those of the pair with the highest work of separation less the cost of its two cuts, which is the potential's less what the bare slabs gain in DFT. Band edges are those of the unstrained bulk crystals in HSE06, plus any spin–orbit shift from r²SCAN in VASP, lined up by the atoms' potentials in each slab's middle, and followed to the interface along any field there.", "check_against_measurements": {"summary": "The valence offsets were compared with published measurements on 103 pairs, whatever face was measured, and the conduction offsets on 40, many of them derived from measured gaps. They were 0.91 and 0.93 eV off (root mean square). Half of the valence offsets were within 0.38 eV, but 19 missed by over 1 eV, and the worst by 3.9 eV. Sorted afterwards, those with a face that is said to be made neutral by a partly filled plane, or with a warning of a field, did no better than predicting no change, and those with a gap of over 6 eV were about 1.2 eV off. The work and the dipole are unchecked. About a fifth of the library was added after this comparison: most of its magnets, ordered alloys and semimetals, every crystal of over 24 atoms, and those with Pr, Nd or a noble gas.", "properties": {"valence offset": {"bar": "missed, with a mean error in a change of 0.92 eV, against a bar of 0.35 and 1.76 for predicting no change", "least_change_taken_as_resolved": "0.95 eV"}, "conduction offset": {"bar": "missed, with a mean error in a change of 0.70 eV, against a bar of 0.35 and 1.42 for predicting no change", "least_change_taken_as_resolved": "0.95 eV"}}}, "known_limit": "Our DFT code often warns that a k-mesh, which is shifted off Γ, lacks the crystal's symmetry. For 107 bulk crystals with that warning, the HSE06 gaps were within 0.1 eV of VASP's. Its effect on the slabs is untested.", "warnings": ["Nothing tests how far the two crystals would react in time, or whether this interface could be grown. Other faces, endings or oxygen contents can give very different values."], "substrate": {"formula": "ZnGeAs2", "space_group": "I-42d", "lattice_lengths_A": [5.655, 5.655, 11.166], "face": "(110)", "cells_in_the_ending": 1, "outer_planes_before_relaxing": "ZnGeAs₂, ZnGeAs₂ at 2.0 Å", "on_the_relaxed_bare_face": "each element's outermost atom lies at a depth of 0.0 Å for As, 0.8 Å for Zn and 0.8 Å for Ge", "hse06_gap_eV": 1.02, "r2scan_rvv10_gap_without_spin_orbit_coupling_eV": 0.65, "spin_orbit_coupling_included": true, "bare_ionisation_energy_eV": 5.15, "bare_electron_affinity_eV": 4.12}, "film": {"formula": "CdSnP2", "space_group": "I-42d", "lattice_lengths_A": [5.911, 5.911, 11.564], "face": "(110)", "cells_in_the_ending": 1, "outer_planes_before_relaxing": "CdSnP₂, CdSnP₂ at 2.1 Å", "on_the_relaxed_bare_face": "each element's outermost atom lies at a depth of 0.0 Å for P, 0.9 Å for Sn and 0.9 Å for Cd", "note": "The lattice lengths are the unstrained crystal's, and the bare levels the strained film's.", "hse06_gap_eV": 1.2, "r2scan_rvv10_gap_without_spin_orbit_coupling_eV": 0.82, "spin_orbit_coupling_included": true, "bare_ionisation_energy_eV": 5.5, "bare_electron_affinity_eV": 4.3}, "fit": "1 cell of CdSnP₂(110) on 1 of ZnGeAs₂(110), with [1-11] along [1-11], in 44.6 Å² and 92 atoms; the film is strained by −3.4% and −4.3% in the plane and +3.2% along its normal", "values": {"valence_offset_eV": -0.41, "conduction_offset_eV": -0.24, "work_of_separation_J_per_m2": 1.71, "shortest_distance_across_A": 2.32, "interface_dipole_eV": -0.06, "alignment": "staggered (type II), with the lower conduction edge in CdSnP₂ and the higher valence edge in ZnGeAs₂"}, "standard_errors": {}, "definitions": {"valence_offset_eV": "The film's valence edge less the substrate's.", "conduction_offset_eV": "The film's conduction edge less the substrate's.", "work_of_separation_J_per_m2": "The energy to part the interface into two relaxed slabs, with the film still strained.", "shortest_distance_across_A": "The shortest distance between an atom of the substrate and one of the film.", "interface_dipole_eV": "How far joining raises the film's levels against the substrate's, from where a common vacuum level puts them."}, "search": ["the learned potential PET-MAD, with D3's dispersion, relaxed 32 placings, and has a work of separation of 1.73 J/m² for this one", "ZnGeAs₂ ends, before relaxing and in one cell of its face, in ZnGeAs₂, ZnGeAs₂ at 2.0 Å", "CdSnP₂ ends, before relaxing and in one cell of its face, in CdSnP₂, CdSnP₂ at 2.1 Å"], "other_endings": [], "bonding": "shortest distance across 2.32 Å (P–Ge, the film's atom first); contacts within 1.17 times their covalent radii and 0.7 Å of both atoms' shortest: P–Ge 2.2 per nm² at 2.32 Å, P–Zn 2.2 per nm² at 2.35 Å, Sn–As 2.2 per nm² at 2.60 Å, Cd–As 2.2 per nm² at 2.62 Å", "structure": {"cell_A": [[6.867, 0.0, 0.0], [-2.21, 6.502, 0.0], [0.0, 0.0, 60.48]], "symbols": "As Zn Ge As As Zn Ge As As Zn Ge As As Zn Ge As As Zn Ge As As Zn Ge As As Zn Ge As As Zn Ge As As Zn Ge As As Zn Ge As As Zn Ge As As Zn Ge As P Cd Sn P P Cd Sn P P Cd Sn P P Cd Sn P P Cd Sn P P Cd Sn P P Cd Sn P P Cd Sn P P Cd Sn P P Cd Sn P P Cd Sn P", "substrate_atoms": 48, "positions_from_the_learned_potential_A": [[1.35, 3.98, 7.06], [-0.75, 3.07, 7.83], [1.51, 6.15, 7.86], [5.85, 0.65, 7.29], [2.32, 0.85, 9.41], [2.26, 3.31, 9.28], [-2.17, 6.49, 9.39], [4.6, 4.05, 9.43], [5.75, 0.8, 11.42], [1.24, 6.5, 11.43], [5.75, 3.24, 11.42], [1.19, 4.05, 11.4], [4.63, 4.06, 13.41], [0.0, -0.0, 13.41], [2.33, 3.25, 13.41], [2.3, 0.81, 13.42], [1.2, 4.07, 15.41], [-1.11, 3.25, 15.41], [3.43, -0.0, 15.41], [5.73, 0.81, 15.42], [2.3, 0.81, 17.41], [2.33, 3.25, 17.41], [0.0, -0.0, 17.41], [4.63, 4.07, 17.41], [5.73, 0.81, 19.41], [1.22, 6.5, 19.41], [-1.11, 3.25, 19.41], [1.19, 4.06, 19.41], [4.63, 4.06, 21.41], [0.0, -0.0, 21.41], [2.33, 3.25, 21.41], [2.3, 0.81, 21.41], [1.2, 4.07, 23.41], [-1.11, 3.25, 23.41], [3.43, 0.0, 23.41], [5.73, 0.81, 23.41], [2.3, 0.82, 25.4], [2.32, 3.26, 25.41], [6.87, 0.0, 25.41], [4.62, 4.07, 25.39], [5.73, 0.81, 27.42], [3.44, 0.0, 27.38], [5.76, 3.25, 27.39], [1.18, 4.08, 27.41], [4.63, 4.08, 29.36], [0.01, 0.01, 29.43], [2.34, 3.25, 29.39], [2.29, 0.83, 29.34], [1.5, 3.81, 53.42], [1.59, 6.15, 52.56], [-0.58, 2.98, 52.6], [6.1, 0.57, 53.1], [4.79, 3.87, 50.85], [2.35, 3.23, 51.02], [-2.08, 6.35, 50.87], [2.45, 0.71, 50.74], [5.92, 0.64, 48.73], [-0.99, 3.15, 48.64], [1.34, 6.42, 48.66], [1.4, 3.94, 48.7], [2.47, 0.7, 46.57], [-2.13, 6.43, 46.53], [2.43, 3.17, 46.53], [4.78, 3.92, 46.5], [1.34, 3.92, 44.41], [1.31, 6.43, 44.38], [-1.01, 3.17, 44.38], [5.91, 0.7, 44.34], [4.8, 3.95, 42.26], [2.41, 3.18, 42.22], [-2.11, 6.42, 42.22], [2.45, 0.67, 42.18], [5.88, 0.66, 40.1], [-1.02, 3.18, 40.06], [1.32, 6.42, 40.06], [1.37, 3.95, 40.02], [2.47, 0.7, 37.94], [-2.13, 6.43, 37.9], [2.43, 3.17, 37.91], [4.78, 3.92, 37.87], [1.35, 3.91, 35.78], [1.31, 6.42, 35.77], [-1.0, 3.16, 35.76], [5.91, 0.69, 35.71], [4.79, 3.94, 33.65], [2.4, 3.17, 33.58], [-2.1, 6.41, 33.59], [2.47, 0.66, 33.58], [5.89, 0.66, 31.45], [-1.02, 3.17, 31.49], [1.31, 6.43, 31.45], [1.37, 3.95, 31.37]], "relaxed_positions_A": [[1.35, 3.98, 7.06], [-0.75, 3.07, 7.83], [1.51, 6.15, 7.86], [5.85, 0.65, 7.29], [2.32, 0.85, 9.41], [2.26, 3.31, 9.28], [-2.17, 6.49, 9.39], [4.6, 4.05, 9.43], [5.75, 0.8, 11.42], [1.24, 6.5, 11.43], [5.75, 3.24, 11.42], [1.19, 4.05, 11.4], [4.63, 4.06, 13.41], [0.0, 0.0, 13.41], [2.33, 3.25, 13.41], [2.3, 0.81, 13.42], [1.2, 4.07, 15.41], [-1.11, 3.25, 15.41], [3.43, 0.0, 15.41], [5.73, 0.81, 15.42], [2.3, 0.81, 17.41], [2.33, 3.25, 17.41], [0.0, 0.0, 17.41], [4.63, 4.07, 17.41], [5.73, 0.81, 19.41], [1.22, 6.5, 19.41], [-1.11, 3.25, 19.41], [1.19, 4.06, 19.41], [4.63, 4.06, 21.41], [0.0, 0.0, 21.41], [2.33, 3.25, 21.41], [2.3, 0.81, 21.41], [1.2, 4.07, 23.41], [-1.11, 3.25, 23.41], [3.43, 0.0, 23.41], [5.73, 0.81, 23.41], [2.3, 0.82, 25.4], [2.33, 3.26, 25.41], [6.87, 0.0, 25.41], [4.63, 4.07, 25.4], [5.74, 0.82, 27.42], [3.45, -0.0, 27.37], [5.76, 3.25, 27.38], [1.18, 4.07, 27.42], [4.62, 4.07, 29.36], [0.01, 0.01, 29.43], [2.34, 3.24, 29.4], [2.3, 0.83, 29.35], [1.51, 3.81, 53.44], [1.59, 6.15, 52.57], [-0.58, 2.97, 52.62], [6.11, 0.56, 53.12], [4.79, 3.87, 50.86], [2.36, 3.23, 51.04], [-2.08, 6.35, 50.88], [2.45, 0.71, 50.76], [5.92, 0.63, 48.75], [-0.99, 3.15, 48.66], [1.35, 6.41, 48.68], [1.4, 3.94, 48.71], [2.48, 0.7, 46.59], [-2.12, 6.42, 46.55], [2.43, 3.16, 46.55], [4.78, 3.91, 46.51], [1.35, 3.91, 44.43], [1.31, 6.42, 44.39], [-1.0, 3.16, 44.39], [5.91, 0.7, 44.36], [4.81, 3.95, 42.27], [2.42, 3.17, 42.24], [-2.11, 6.41, 42.24], [2.45, 0.66, 42.2], [5.89, 0.66, 40.12], [-1.02, 3.17, 40.08], [1.33, 6.41, 40.08], [1.37, 3.95, 40.04], [2.48, 0.7, 37.96], [-2.12, 6.42, 37.92], [2.43, 3.16, 37.92], [4.78, 3.91, 37.89], [1.36, 3.91, 35.79], [1.31, 6.42, 35.78], [-1.0, 3.16, 35.77], [5.92, 0.69, 35.72], [4.8, 3.94, 33.66], [2.4, 3.18, 33.58], [-2.1, 6.41, 33.59], [2.47, 0.66, 33.59], [5.9, 0.66, 31.46], [-1.03, 3.17, 31.49], [1.32, 6.43, 31.45], [1.36, 3.95, 31.37]], "largest_force_eV_per_A": 0.013}, "run_times": ["structure search with the learned potential PET-MAD and D3 (92 atoms): 222 s on 16 vCPUs (AMD EPYC).", "r²SCAN+rVV10 potentials and edges of a bulk crystal in our DFT code, 2 runs (8 atoms): 7 to 12 s each on 16 vCPUs (AMD EPYC, Intel Xeon).", "HSE06 band edges of a bulk crystal in our DFT code, 2 runs (8 atoms): 9 to 28 s each on 16 vCPUs (AMD EPYC, Intel Xeon).", "r²SCAN+rVV10 relaxation of a slab in our DFT code, 3 runs (44 to 92 atoms): 74 to 289 s each on 16 vCPUs (Intel Xeon).", "r²SCAN+rVV10 single point of a slab in our DFT code, 3 runs (44 to 92 atoms): 42 to 197 s each on 16 vCPUs (AMD EPYC, Intel Xeon)."]}